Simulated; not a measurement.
{"material": "P2₁/c MoO₂(10-1) on P4₂/mnm MgH₂(100)", "family": "metals on semiconductors and insulators", "design": {"substrate": "MgH2", "film": "MoO2", "fit": 1}, "method": "One abrupt interface between two stoichiometric slabs in vacuum, at 0 K, with the film strained to the substrate. Each crystal was relaxed beforehand in r²SCAN+rVV10 in VASP. The learned potential PET-MAD ranked its faces and endings, and with D3 chose the arrangement, and but for a ferromagnet set the film's thinning and inner displacements and each slab's far face, which DFT holds as they are. r²SCAN+rVV10 in our DFT code (PAW, 480 eV, dipole correction) relaxed up to 6 Å on each side of the interface, and the same atoms of each slab alone, for up to three pairs of endings. The values are those of the pair with the highest work of separation less what its two cuts cost in the potential. Band edges are those of the unstrained bulk crystals in HSE06, plus any spin–orbit shift from r²SCAN in VASP, lined up by the atoms' potentials in each slab's middle, and followed to the interface along any field there.", "check_against_measurements": {"summary": "The barriers were compared with published measurements on 249 pairs, whatever face was measured and with a pair's two barriers related by its measured gap, and were 0.45 eV off for electrons and 0.53 for holes (root mean square), with the largest misses on wide gaps. Their differences between two substrates under one metal beat predicting none, though for electrons only narrowly without the gaps of over 5 eV, but those between two metals on one substrate didn't: they were 0.44 eV off against 0.38, though 70% of those measured at 0.2 eV or more had the right sign. The works were compared with those of 62 pairs, mostly from liquid drops on ceramics or glass and then raised by 28% (the median by which the solid metals' calculated surface energies exceed their liquids' measured surface tensions), and were 0.76 J/m² too high on average, most of all on nitrides, SiC and diamond, and their differences were worse than predicting none (1.04 against 0.54 J/m²). The dipole is unchecked. Where two metals' barriers were calculated to differ by 0.65 eV or more, the measured difference was typically a third of that, so a ranking of metals is the calculation's, and may not hold in real contacts. The 25 electron barriers that were calculated at 0.6 eV or less, with 1.5 eV or more for holes, were 0.5 eV too low on average. About a fifth of the library was added after this comparison: most of its magnets, ordered alloys and semimetals, every crystal of over 24 atoms, and those with Pr, Nd or a noble gas. Eleven electron barriers with those metals, seven of them Cr's, were then 0.77 eV off, or 0.43 without Cr on BN, which was 2.2 eV too low. Three more were stopped unfinished.", "properties": {"electron barrier": {"bar": "missed, with an error in a change of substrate of 0.63 eV, against a bar of 0.40 and 1.31 for predicting no change", "least_change_taken_as_resolved": "0.65 eV"}, "hole barrier": {"bar": "missed, with an error in a change of substrate of 0.80 eV, against a bar of 0.40 and 1.71 for predicting no change", "least_change_taken_as_resolved": "0.8 eV"}}, "failed": {"a barrier's change between two metals on one substrate": "an error of 0.44 eV, against a bar of 0.40 and 0.38 for predicting no change", "work of separation": "an error in a change of 1.04 J/m², against a bar of 0.45 and 0.54 for predicting no change"}}, "warnings": ["Nothing tests whether the two crystals would react, or whether this interface could be grown. Other faces, endings or oxygen contents can give very different values."], "caution": "Some of these results are doubtful; see the notes after them.", "substrate": {"formula": "MgH2", "space_group": "P4_2/mnm", "lattice_lengths_A": [4.468, 4.468, 2.988], "face": "(100)", "cells_in_the_ending": 1, "outer_planes_before_relaxing": "H, Mg at 0.9 Å, H at 1.7 Å, H at 2.2 Å", "hse06_gap_eV": 4.88, "spin_orbit_coupling_included": false, "bare_ionisation_energy_eV": 7.31, "bare_electron_affinity_eV": 2.43}, "film": {"formula": "MoO2", "space_group": "P2_1/c", "lattice_lengths_A": [5.534, 4.865, 5.636], "face": "(10-1)", "cells_in_the_ending": 1, "outer_planes_before_relaxing": "O₂, Mo₂ at 1.1 Å, O₂ at 2.2 Å, O₂ at 2.5 Å", "bare_work_function_eV": 6.28}, "fit": "3 cells of MoO₂(10-1) on 6 of MgH₂(100), with [101] along [01-1], in 80.1 Å² and 252 atoms; the film is strained by +3.2% and −4.5% in the plane and +0.2% along its normal", "values": {"electron_barrier_eV": 2.54, "hole_barrier_eV": 2.34, "work_of_separation_J_per_m2": 2.23, "shortest_distance_across_A": 1.79, "interface_dipole_eV": 1.3}, "standard_errors": {}, "definitions": {"electron_barrier_eV": "The substrate's conduction edge less the Fermi level.", "hole_barrier_eV": "The Fermi level less the substrate's valence edge.", "work_of_separation_J_per_m2": "The energy to part the interface into two relaxed slabs, with the film still strained.", "shortest_distance_across_A": "The shortest distance between an atom of the substrate and one of the film.", "interface_dipole_eV": "How far joining raises the film's levels against the substrate's, from where a common vacuum level puts them."}, "search": ["the learned potential PET-MAD, with D3's dispersion, relaxed 32 placings, and has a work of separation of 1.97 J/m² for this one", "MgH₂ ends, before relaxing and in one cell of its face, in H, Mg at 0.9 Å, H at 1.7 Å, H at 2.2 Å", "MoO₂ ends, before relaxing and in one cell of its face, in O₂, Mo₂ at 1.1 Å, O₂ at 2.2 Å, O₂ at 2.5 Å"], "other_endings": [], "bonding": "shortest distance across 1.79 Å (Mo–H, the film's atom first); contacts within 1.17 times their covalent radii and 0.7 Å of both atoms' shortest: Mo–H 7.5 per nm² at 1.79–1.89 Å, O–Mg 11.2 per nm² at 1.95–2.18 Å", "structure": {"cell_A": [[2.988, 4.468, 0.0], [-11.951, 8.935, 0.0], [0.0, 0.0, 46.08]], "symbols": "H Mg H H Mg H H Mg H H Mg H H Mg H H Mg H H Mg H H Mg H H Mg H H Mg H H Mg H H Mg H H Mg H H Mg H H Mg H H Mg H H Mg H H Mg H H Mg H H Mg H H Mg H H Mg H H Mg H H Mg H H Mg H H Mg H H Mg H H Mg H H Mg H H Mg H H Mg H H Mg H H Mg H H Mg H H Mg H H Mg H H Mg H H Mg H H Mg H H Mg H H Mg H H Mg H H Mg H H Mg H H Mg H H Mg H H Mg H H Mg H H Mg H H Mg H H Mg H H Mg H H Mg H H Mg H O O Mo Mo O O O O Mo Mo O O O O Mo Mo O O O O Mo Mo O O O O Mo Mo O O O O Mo Mo O O O O Mo Mo O O O O Mo Mo O O O O Mo Mo O O O O Mo Mo O O O O Mo Mo O O O O Mo Mo O O O O Mo Mo O O O O Mo Mo O O O O Mo Mo O O", "substrate_atoms": 162, "positions_from_the_learned_potential_A": [[-7.47, 9.59, 6.91], [-8.97, 9.04, 7.87], [-10.46, 7.96, 8.71], [-8.96, 10.23, 9.33], [-7.47, 11.17, 10.15], [-8.96, 12.04, 11.02], [-7.47, 9.81, 11.52], [-8.96, 8.94, 12.37], [-10.46, 8.06, 13.24], [-8.96, 10.3, 13.73], [-7.47, 11.17, 14.6], [-8.96, 12.04, 15.47], [-7.47, 9.81, 15.96], [-8.96, 8.94, 16.83], [-10.46, 8.06, 17.71], [-8.96, 10.3, 18.2], [-7.47, 11.17, 19.07], [-8.96, 12.04, 19.94], [-7.47, 9.81, 20.43], [-8.96, 8.93, 21.32], [-10.47, 8.1, 22.21], [-8.96, 10.31, 22.7], [-7.45, 11.18, 23.56], [-8.93, 12.02, 24.55], [-7.32, 9.67, 24.76], [-8.98, 9.18, 25.44], [-7.76, 8.11, 26.83], [-4.49, 5.13, 6.91], [-5.98, 4.57, 7.87], [-4.48, 7.96, 8.71], [-5.97, 5.76, 9.33], [-4.48, 6.7, 10.15], [-5.97, 7.57, 11.02], [-4.48, 5.34, 11.52], [-5.98, 4.47, 12.37], [-4.48, 8.06, 13.24], [-5.98, 5.83, 13.73], [-4.48, 6.7, 14.6], [-5.98, 7.57, 15.47], [-4.48, 5.34, 15.96], [-5.98, 4.47, 16.83], [-4.48, 8.06, 17.71], [-5.98, 5.83, 18.2], [-4.48, 6.7, 19.07], [-5.98, 7.57, 19.94], [-4.48, 5.34, 20.43], [-3.01, 8.91, 21.28], [-4.52, 8.02, 22.19], [-6.02, 5.74, 22.66], [-4.51, 6.58, 23.53], [-6.03, 7.28, 24.57], [-4.36, 5.05, 24.7], [-2.98, 8.9, 25.36], [-2.25, 7.71, 26.87], [-4.49, 9.59, 6.91], [-5.98, 9.04, 7.87], [-7.47, 7.96, 8.71], [-5.97, 10.23, 9.33], [-7.47, 6.7, 10.15], [-8.96, 7.57, 11.02], [-4.48, 9.81, 11.52], [-5.98, 8.94, 12.37], [-7.47, 8.06, 13.24], [-5.98, 10.3, 13.73], [-7.47, 6.7, 14.6], [-8.96, 7.57, 15.47], [-4.48, 9.81, 15.96], [-5.98, 8.94, 16.83], [-7.47, 8.06, 17.71], [-5.98, 10.3, 18.2], [-7.47, 6.7, 19.07], [-8.96, 7.57, 19.94], [-4.48, 9.81, 20.43], [-5.99, 8.93, 21.31], [-7.46, 8.05, 22.21], [-6.0, 10.35, 22.58], [-7.51, 6.61, 23.56], [-8.95, 7.57, 24.4], [-4.66, 9.49, 24.7], [-6.0, 8.75, 26.01], [-6.15, 10.35, 27.1], [-1.5, 5.13, 6.91], [-2.99, 4.57, 7.87], [-4.48, 3.49, 8.71], [-2.99, 5.76, 9.33], [-1.49, 6.7, 10.15], [-2.99, 7.57, 11.02], [-1.49, 5.34, 11.52], [-2.99, 4.47, 12.37], [-4.48, 3.6, 13.24], [-2.99, 5.83, 13.73], [-1.49, 6.7, 14.6], [-2.99, 7.57, 15.47], [-1.49, 5.34, 15.96], [-2.99, 4.47, 16.83], [-4.48, 3.6, 17.71], [-2.99, 5.83, 18.2], [-1.49, 6.7, 19.07], [-2.99, 7.57, 19.94], [-1.49, 5.34, 20.43], [-3.0, 4.48, 21.25], [-4.47, 3.59, 22.14], [-3.02, 5.85, 22.52], [-1.53, 6.66, 23.39], [-3.01, 7.41, 24.31], [-1.64, 5.3, 24.72], [-2.72, 4.1, 25.96], [-3.71, 5.19, 27.02], [-10.46, 9.59, 6.91], [-0.0, 0.1, 7.87], [1.49, 3.49, 8.71], [0.0, 1.29, 9.33], [-10.46, 11.17, 10.15], [0.0, 3.11, 11.02], [-10.46, 9.81, 11.52], [0.0, 0.0, 12.37], [1.49, 3.6, 13.24], [-0.0, 1.36, 13.73], [1.49, 2.23, 14.6], [-0.0, 3.11, 15.47], [-10.46, 9.81, 15.96], [0.0, 0.0, 16.83], [1.49, 3.6, 17.71], [-0.0, 1.36, 18.2], [1.49, 2.23, 19.07], [-0.0, 3.11, 19.94], [-10.46, 9.81, 20.43], [0.02, 0.04, 21.29], [1.54, 3.68, 22.18], [0.07, 1.51, 22.54], [1.51, 2.38, 23.54], [0.01, 3.29, 24.39], [-10.54, 9.87, 24.74], [0.07, 0.2, 25.91], [1.51, 4.33, 26.91], [1.49, 5.13, 6.91], [-0.0, 4.57, 7.87], [-1.5, 3.49, 8.71], [0.0, 5.76, 9.33], [-1.49, 2.23, 10.15], [-2.99, 3.11, 11.02], [1.49, 5.34, 11.52], [-0.0, 4.47, 12.37], [-1.49, 3.6, 13.24], [0.0, 5.83, 13.73], [-1.49, 2.23, 14.6], [-2.99, 3.11, 15.47], [1.49, 5.34, 15.96], [-0.0, 4.47, 16.83], [-1.49, 3.6, 17.71], [0.0, 5.83, 18.2], [-1.49, 2.23, 19.07], [-2.99, 3.11, 19.94], [1.49, 5.34, 20.43], [0.01, 4.47, 21.27], [-1.51, 3.65, 22.13], [0.03, 5.8, 22.64], [-1.41, 2.31, 23.42], [-2.96, 2.92, 24.41], [1.71, 5.37, 24.68], [0.06, 5.05, 25.43], [0.14, 1.89, 26.93], [-5.46, 4.83, 39.17], [-3.74, 6.84, 38.99], [-3.27, 8.26, 37.81], [-4.8, 5.87, 37.71], [-4.97, 7.72, 36.91], [-6.52, 5.51, 36.83], [-2.2, 7.35, 36.59], [-3.68, 5.04, 36.47], [-5.99, 8.67, 35.42], [-3.68, 3.26, 35.32], [-5.99, 6.9, 34.41], [-4.44, 9.03, 34.28], [-3.21, 6.46, 34.13], [-4.79, 4.22, 34.02], [-4.81, 6.07, 33.04], [-3.38, 8.03, 32.91], [-6.39, 5.41, 31.98], [-5.0, 7.65, 31.86], [-3.74, 5.08, 31.7], [-2.2, 7.21, 31.57], [-7.5, 6.39, 30.66], [-2.22, 5.44, 30.5], [-4.52, 9.11, 29.58], [-5.98, 6.79, 29.45], [-4.69, 4.22, 29.29], [-3.24, 6.47, 29.12], [-3.3, 8.33, 28.21], [-4.93, 5.85, 28.13], [-4.77, 7.58, 27.08], [-6.43, 5.42, 26.98], [-1.47, 1.85, 39.17], [0.24, 3.86, 38.99], [0.71, 5.28, 37.81], [-0.82, 2.89, 37.71], [-0.99, 4.74, 36.91], [-2.54, 2.53, 36.83], [1.78, 4.38, 36.59], [0.31, 2.06, 36.47], [-2.01, 5.7, 35.42], [-11.64, 9.22, 35.32], [-2.01, 3.92, 34.41], [-0.46, 6.05, 34.28], [0.77, 3.48, 34.13], [-0.8, 1.24, 34.02], [-0.82, 3.09, 33.04], [0.6, 5.05, 32.91], [-2.42, 2.43, 31.97], [-1.01, 4.67, 31.84], [0.24, 2.08, 31.71], [1.77, 4.2, 31.57], [-3.52, 3.4, 30.63], [-10.19, 11.37, 30.5], [-0.57, 6.1, 29.54], [-2.02, 3.76, 29.4], [-0.79, 1.1, 29.29], [0.65, 3.37, 29.11], [0.57, 5.22, 28.23], [-0.98, 2.65, 28.07], [-0.91, 4.37, 27.02], [-2.51, 2.21, 26.85], [-9.44, 7.81, 39.17], [-7.72, 9.81, 38.99], [-7.25, 11.24, 37.81], [-8.79, 8.85, 37.71], [-8.95, 10.7, 36.91], [-10.51, 8.49, 36.83], [-6.18, 10.33, 36.59], [-7.66, 8.02, 36.47], [-9.98, 11.65, 35.42], [-7.66, 6.24, 35.32], [-9.97, 9.88, 34.41], [-8.43, 12.01, 34.28], [-7.19, 9.43, 34.13], [-8.77, 7.2, 34.02], [-8.79, 9.04, 33.04], [-7.37, 11.01, 32.91], [-10.38, 8.38, 31.97], [-8.98, 10.62, 31.84], [-7.72, 8.07, 31.72], [-6.17, 10.2, 31.6], [-11.5, 9.32, 30.64], [-6.19, 8.44, 30.53], [-8.52, 12.03, 29.52], [-10.0, 9.71, 29.39], [-8.7, 7.13, 29.3], [-7.28, 9.39, 29.16], [-7.3, 11.21, 28.15], [-8.89, 8.73, 28.16], [-8.69, 10.38, 27.04], [-10.34, 8.27, 26.84]], "relaxed_positions_A": [[-7.47, 9.59, 6.91], [-8.97, 9.04, 7.87], [-10.46, 7.96, 8.71], [-8.96, 10.23, 9.33], [-7.47, 11.17, 10.15], [-8.96, 12.04, 11.02], [-7.47, 9.81, 11.52], [-8.96, 8.94, 12.37], [-10.46, 8.06, 13.24], [-8.96, 10.3, 13.73], [-7.47, 11.17, 14.6], [-8.96, 12.04, 15.47], [-7.47, 9.81, 15.96], [-8.96, 8.94, 16.83], [-10.46, 8.06, 17.71], [-8.96, 10.3, 18.2], [-7.47, 11.17, 19.07], [-8.96, 12.04, 19.94], [-7.47, 9.81, 20.43], [-8.96, 8.94, 21.33], [-10.47, 8.09, 22.21], [-8.97, 10.32, 22.71], [-7.46, 11.18, 23.58], [-8.94, 12.05, 24.56], [-7.33, 9.67, 24.81], [-8.98, 9.16, 25.5], [-7.76, 8.08, 26.86], [-4.49, 5.13, 6.91], [-5.98, 4.57, 7.87], [-4.48, 7.96, 8.71], [-5.97, 5.76, 9.33], [-4.48, 6.7, 10.15], [-5.97, 7.57, 11.02], [-4.48, 5.34, 11.52], [-5.98, 4.47, 12.37], [-4.48, 8.06, 13.24], [-5.98, 5.83, 13.73], [-4.48, 6.7, 14.6], [-5.98, 7.57, 15.47], [-4.48, 5.34, 15.96], [-5.98, 4.47, 16.83], [-4.48, 8.06, 17.71], [-5.98, 5.83, 18.2], [-4.48, 6.7, 19.07], [-5.98, 7.57, 19.94], [-4.48, 5.34, 20.43], [-3.01, 8.91, 21.29], [-4.52, 8.01, 22.19], [-6.03, 5.74, 22.69], [-4.52, 6.58, 23.54], [-6.03, 7.31, 24.59], [-4.37, 5.06, 24.73], [-2.99, 8.91, 25.38], [-2.27, 7.63, 26.9], [-4.49, 9.59, 6.91], [-5.98, 9.04, 7.87], [-7.47, 7.96, 8.71], [-5.97, 10.23, 9.33], [-7.47, 6.7, 10.15], [-8.96, 7.57, 11.02], [-4.48, 9.81, 11.52], [-5.98, 8.94, 12.37], [-7.47, 8.06, 13.24], [-5.98, 10.3, 13.73], [-7.47, 6.7, 14.6], [-8.96, 7.57, 15.47], [-4.48, 9.81, 15.96], [-5.98, 8.94, 16.83], [-7.47, 8.06, 17.71], [-5.98, 10.3, 18.2], [-7.47, 6.7, 19.07], [-8.96, 7.57, 19.94], [-4.48, 9.81, 20.43], [-5.99, 8.93, 21.32], [-7.47, 8.05, 22.22], [-6.0, 10.34, 22.61], [-7.52, 6.63, 23.58], [-8.97, 7.57, 24.42], [-4.67, 9.51, 24.75], [-6.0, 8.72, 26.06], [-6.11, 10.35, 27.15], [-1.5, 5.13, 6.91], [-2.99, 4.57, 7.87], [-4.48, 3.49, 8.71], [-2.99, 5.76, 9.33], [-1.49, 6.7, 10.15], [-2.99, 7.57, 11.02], [-1.49, 5.34, 11.52], [-2.99, 4.47, 12.37], [-4.48, 3.6, 13.24], [-2.99, 5.83, 13.73], [-1.49, 6.7, 14.6], [-2.99, 7.57, 15.47], [-1.49, 5.34, 15.96], [-2.99, 4.47, 16.83], [-4.48, 3.6, 17.71], [-2.99, 5.83, 18.2], [-1.49, 6.7, 19.07], [-2.99, 7.57, 19.94], [-1.49, 5.34, 20.43], [-3.0, 4.47, 21.26], [-4.48, 3.59, 22.15], [-3.02, 5.83, 22.56], [-1.54, 6.66, 23.42], [-3.03, 7.42, 24.33], [-1.65, 5.3, 24.77], [-2.7, 4.09, 26.04], [-3.68, 5.21, 27.07], [-10.46, 9.59, 6.91], [-0.0, 0.1, 7.87], [1.49, 3.49, 8.71], [0.0, 1.29, 9.33], [-10.46, 11.17, 10.15], [0.0, 3.11, 11.02], [-10.46, 9.81, 11.52], [0.0, 0.0, 12.37], [1.49, 3.6, 13.24], [0.0, 1.36, 13.73], [1.49, 2.23, 14.6], [0.0, 3.11, 15.47], [-10.46, 9.81, 15.96], [0.0, 0.0, 16.83], [1.49, 3.6, 17.71], [0.0, 1.36, 18.2], [1.49, 2.23, 19.07], [0.0, 3.11, 19.94], [-10.46, 9.81, 20.43], [0.02, 0.03, 21.31], [1.53, 3.67, 22.19], [0.06, 1.49, 22.58], [1.5, 2.38, 23.58], [0.0, 3.29, 24.42], [-10.54, 9.88, 24.79], [0.07, 0.18, 25.94], [1.5, 4.28, 26.96], [1.49, 5.13, 6.91], [-0.0, 4.57, 7.87], [-1.5, 3.49, 8.71], [0.0, 5.76, 9.33], [-1.49, 2.23, 10.15], [-2.99, 3.11, 11.02], [1.49, 5.34, 11.52], [0.0, 4.47, 12.37], [-1.49, 3.6, 13.24], [0.0, 5.83, 13.73], [-1.49, 2.23, 14.6], [-2.99, 3.11, 15.47], [1.49, 5.34, 15.96], [0.0, 4.47, 16.83], [-1.49, 3.6, 17.71], [0.0, 5.83, 18.2], [-1.49, 2.23, 19.07], [-2.99, 3.11, 19.94], [1.49, 5.34, 20.43], [0.01, 4.47, 21.28], [-1.51, 3.64, 22.15], [0.03, 5.82, 22.66], [-1.42, 2.31, 23.45], [-2.97, 2.92, 24.47], [1.7, 5.37, 24.73], [0.05, 5.07, 25.51], [0.16, 1.91, 26.98], [-5.43, 4.83, 39.25], [-3.71, 6.84, 39.07], [-3.24, 8.26, 37.88], [-4.77, 5.87, 37.79], [-4.94, 7.72, 36.99], [-6.49, 5.51, 36.91], [-2.17, 7.35, 36.66], [-3.65, 5.04, 36.55], [-5.96, 8.67, 35.5], [-3.65, 3.27, 35.4], [-5.96, 6.9, 34.49], [-4.41, 9.03, 34.36], [-3.18, 6.46, 34.21], [-4.76, 4.22, 34.1], [-4.78, 6.07, 33.12], [-3.35, 8.03, 32.99], [-6.36, 5.4, 32.05], [-4.98, 7.65, 31.94], [-3.7, 5.08, 31.78], [-2.17, 7.2, 31.66], [-7.48, 6.39, 30.72], [-2.19, 5.44, 30.56], [-4.51, 9.1, 29.68], [-5.95, 6.77, 29.52], [-4.68, 4.2, 29.37], [-3.23, 6.43, 29.19], [-3.28, 8.31, 28.26], [-4.92, 5.82, 28.2], [-4.81, 7.58, 27.17], [-6.43, 5.38, 27.02], [-1.44, 1.85, 39.25], [0.27, 3.86, 39.07], [0.74, 5.28, 37.88], [-0.79, 2.89, 37.79], [-0.96, 4.74, 36.99], [-2.51, 2.53, 36.91], [1.81, 4.38, 36.66], [0.34, 2.06, 36.55], [-1.98, 5.7, 35.5], [-11.61, 9.22, 35.4], [-1.98, 3.92, 34.49], [-0.43, 6.05, 34.36], [0.8, 3.48, 34.21], [-0.77, 1.24, 34.1], [-0.79, 3.09, 33.12], [0.63, 5.05, 32.99], [-2.38, 2.42, 32.04], [-0.99, 4.66, 31.92], [0.27, 2.08, 31.79], [1.8, 4.19, 31.66], [-3.5, 3.41, 30.69], [-10.17, 11.37, 30.56], [-0.54, 6.09, 29.64], [-1.98, 3.76, 29.48], [-0.77, 1.1, 29.37], [0.67, 3.34, 29.18], [0.6, 5.2, 28.29], [-0.98, 2.64, 28.15], [-0.92, 4.37, 27.1], [-2.52, 2.21, 26.92], [-9.41, 7.81, 39.25], [-7.69, 9.82, 39.07], [-7.22, 11.24, 37.88], [-8.76, 8.85, 37.79], [-8.92, 10.7, 36.99], [-10.48, 8.49, 36.91], [-6.16, 10.33, 36.66], [-7.63, 8.02, 36.55], [-9.95, 11.65, 35.5], [-7.63, 6.24, 35.4], [-9.94, 9.88, 34.49], [-8.4, 12.01, 34.36], [-7.16, 9.43, 34.21], [-8.74, 7.2, 34.1], [-8.76, 9.05, 33.12], [-7.34, 11.01, 32.99], [-10.34, 8.37, 32.04], [-8.95, 10.62, 31.92], [-7.69, 8.06, 31.8], [-6.15, 10.18, 31.68], [-11.48, 9.33, 30.71], [-6.18, 8.43, 30.59], [-8.51, 12.03, 29.63], [-9.96, 9.7, 29.48], [-8.7, 7.11, 29.38], [-7.25, 9.35, 29.22], [-7.28, 11.2, 28.21], [-8.9, 8.71, 28.22], [-8.7, 10.38, 27.11], [-10.35, 8.26, 26.88]], "largest_force_eV_per_A": 0.062}, "notes_on_the_results": {"known_limit": "The crystals have begun to react or mix, which the values include, where atoms have lost at least half of their shortest bonds to their own crystal and are bonded to the other: 4 H of MgH₂ (from Mg to Mo). Against measurements of liquid metals on crystals with a gap, this method's works of separation did worse than predicting no change. They are those of ideal, clean faces, and can be many times the measured ones, above all on diamond, SiC and nitrides.", "warnings": ["The interface has rearranged, moving an atom of H in MgH₂ by 2.7 Å. The work includes that, and another search could end elsewhere."]}, "run_times": ["structure search with the learned potential PET-MAD and D3 (252 atoms): 898 s on 16 vCPUs (AMD EPYC).", "r²SCAN+rVV10 potentials and edges of a bulk crystal in our DFT code (6 atoms): 4 s on 16 vCPUs (AMD EPYC).", "HSE06 band edges of a bulk crystal in our DFT code (6 atoms): 4 s on 16 vCPUs (AMD EPYC).", "r²SCAN+rVV10 relaxation of a slab in our DFT code, 3 runs (90 to 252 atoms): 57 to 1,381 s each on 16 vCPUs (AMD EPYC, Intel Xeon).", "r²SCAN+rVV10 single point of a slab in our DFT code, 3 runs (90 to 252 atoms): 46 to 376 s each on 16 vCPUs (AMD EPYC, Intel Xeon)."]}